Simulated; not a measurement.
{"formula": "Rb3Tl3PtO8", "space_group": "R-3m", "property": "Bader charges", "method": {"name": "r²SCAN, with Bader's analysis of the density", "program": "our DFT code", "known_error": "In our tests on over 100 crystals, our DFT code's and VASP's mean charges of an element differed by 0.01 e in the median, and by about 0.3 e at most, in perchlorates, where our DFT code's match a calculation with all the electrons."}, "notes": ["Sites are numbered by element in the order of the structure's list, and are given only where an element's atoms differ by 0.05 e or more.", "A Bader charge is not an oxidation state: in a salt it's usually smaller, and in an alloy it also counts how the atoms share the space.", "Our own script averages the atoms' charges, and gives any maximum of the density on a bond between two like atoms of a non-metal or metalloid to those atoms.", "The values leave out spin–orbit coupling.", "The remaining notes are on the crystal's structure and ground state.", "In our tests on compounds of Rh, Ir, Pd, Pt or Au with oxygen or a halogen, the gap in r²SCAN was typically 30 to 50% narrower than HSE06's, which may itself be too wide.", "With spin–orbit coupling a gap in r²SCAN is usually too narrow, so it needn't be nearer the real one than the gap without."], "values": {"mean_charges_e": {"Rb": 0.85, "Tl": 1.48, "Pt": 1.6, "O": -1.07}, "charges_of_unlike_sites_e": {"O1": -1.15, "O2": -1.05}, "mean_basin_volumes_Å3": {"Rb": 23.4, "Tl": 17.4, "Pt": 12.9, "O": 14.0}}, "structure": {"cell": {"a": 6.792, "c": 19.375}, "sites": [["Rb", "9d", 0.5, 0, 0.5], ["Tl", "9e", 0.5, 0, 0], ["Pt", "3a", 0, 0, 0], ["O", "6c", 0, 0, 0.2724], ["O", "18h", 0.1473, 0.8527, 0.055]], "relaxed_in": "r²SCAN", "starting_structure": "a guess, made by putting other elements into another crystal's structure, and relaxing or resizing it with learned potentials"}, "ground_state": {"method": "r²SCAN", "program": "our DFT code", "energy_above_hull_meV_per_atom": 1, "magnetic_order": "none"}, "notes_on_the_results": {"notes": ["The basins leave out 4% of the cell, where the density is under 0.001 electrons per bohr³."]}, "run_times": {"this_property": ["Our DFT code, r²SCAN single point with Bader charges (15 atoms, 196 k-points): 18 s on 4 vCPUs (Intel Xeon)."]}}